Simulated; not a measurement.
{"series": "Pairs of C on a site of O with a defect on a site of Ga in β-Ga2O3, at the charge -2", "what_changes": "the partner", "about": "These values are gathered from the members' own records, and the series may have further members that aren't given here. A pair of members is compared in the methods that have both. The methods disagree on it if two put it in opposite orders, each by more than any stated margin, and it's otherwise too close to tell if one is within that margin. Signs are counted likewise. A percentage is null where the mean size is within the margin. Agreement between methods doesn't show that they're right.", "quantities": [{"quantity": "the relaxation volume with the Fermi level tied to the valence band's edge, in Å³", "methods_and_checks": ["Plane-wave PAW DFT, from supercells' stresses, with each method on its own lattice. Against measurements, and as a share of their mean size, HSE06 missed the volumes of 12 dopants in Si, Ge, GaAs and diamond by 20% on average, the pressure shifts of 16 levels in Si, Ge, GaAs and InP by 19%, and the traceless dipoles of 6 defects in Si and diamond by 26%, with every clear sign right. Most of those levels' shifts are largely the band's own. No other host was checked, and so no oxide or nitride."], "members": [{"member": "Ca on a site of Ga", "note": "In the search this pair lay above its separated parts at every Fermi level, so it isn't bound, and would last only while they can't move.", "HSE06": 22.4, "DD-r²SCAN": 21.8, "r²SCAN": 22.2}, {"member": "Mg on a site of Ga", "note": "In the search this pair lay above its separated parts at every Fermi level, so it isn't bound, and would last only while they can't move.", "HSE06": 13.5, "DD-r²SCAN": 13.0, "r²SCAN": 13.4}], "agreement": {"margin": 0.7, "all methods": {"on_each_member's_sign": {"agree": 2, "disagree": 0}, "on_each_pair's_order": {"agree": 1, "disagree": 0}}, "DD-r²SCAN against HSE06": {"on_each_member's_sign": {"agree": 2, "disagree": 0}, "on_each_pair's_order": {"agree": 1, "disagree": 0}, "mean_difference": -0.55, "mean_absolute_difference_as_percent_of_the_mean_size": 3.1, "mean_absolute_difference_in_changes_between_members_as_percent_of_their_mean_size": 1.1}, "r²SCAN against HSE06": {"on_each_member's_sign": {"agree": 2, "disagree": 0}, "on_each_pair's_order": {"agree": 1, "disagree": 0}, "mean_difference": -0.15, "mean_absolute_difference_as_percent_of_the_mean_size": 0.8, "mean_absolute_difference_in_changes_between_members_as_percent_of_their_mean_size": 1.1}}}]}